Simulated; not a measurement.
{"material": "amorphous Si₆₉Ta₂₅Mg₆ oxide", "family": "silicate, aluminate and oxynitride glasses", "design": {"Al": 0, "Mg": 6, "Sr": 0, "La": 0, "Y": 0, "Sc": 0, "Ta": 25, "Ti": 0, "nitrogen": 0}, "nominal_atomic_percent": {"Si": 22.51, "Ta": 8.16, "Mg": 1.96, "O": 67.37}, "method": "One small cell of this glass, which a learned potential quenched from the melt. r²SCAN in the DFT code relaxed the atoms without spin, in a cell whose volume the potential had set, and HSE06 was run on the result. A gap lies between a cell's highest filled and lowest empty levels at Γ, so tail and defect states count. The formation energy is from the elements' crystals and O₂ and N₂ molecules, with no correction. The quench is many orders of magnitude faster than any real melt's, and the glass has no hydrogen or pores, so a deposited film may be denser or lighter. This composition may crystallise or unmix when it is really melted.", "check_against_measurements": "None of these values has been checked against measurements.", "atoms_in_the_cell": {"Mg": 1, "O": 55, "Si": 17, "Ta": 8}, "shows_crystalline_order": false, "formation_energy_ev_per_atom": -2.904, "r2scan_gap_ev": 4.238, "hse06_gap_ev": 5.368, "relaxation": {"converged": true, "steps": 8, "energy_change_ev": -0.196, "largest_force_left_ev_per_angstrom": 0.026}, "structure_from_the_learned_potential": {"cubic_cell_side_angstrom": 10.738, "positions_angstrom": {"Mg": [[6.394, 8.747, 3.087]], "O": [[2.421, 1.858, 6.652], [9.797, 10.196, 1.665], [7.414, 3.632, 6.555], [6.646, 8.118, 4.917], [10.608, 0.485, 6.693], [5.567, 1.226, 3.117], [7.997, 8.354, 1.993], [9.778, 10.48, 4.269], [3.65, 3.823, 9.309], [8.655, 9.004, 10.272], [8.638, 5.36, 8.251], [9.552, 3.946, 2.16], [4.648, 9.016, 2.251], [8.032, 2.162, 3.315], [6.375, 4.589, 9.374], [6.746, 7.288, 7.083], [6.069, 1.89, 8.054], [2.082, 6.559, 7.215], [6.125, 8.129, 0.187], [3.064, 0.535, 2.247], [8.005, 6.442, 10.637], [4.559, 5.701, 0.014], [1.142, 6.516, 4.724], [2.905, 7.467, 1.289], [3.145, 2.404, 4.143], [9.954, 8.136, 3.507], [9.388, 3.909, 4.78], [7.551, 10.312, 3.399], [0.548, 4.047, 0.186], [2.477, 9.665, 0.063], [2.318, 1.323, 9.785], [0.098, 4.965, 6.671], [4.64, 10.431, 9.47], [2.802, 3.032, 1.207], [9.839, 1.847, 0.572], [2.516, 4.402, 5.73], [5.155, 2.01, 0.528], [6.743, 1.293, 5.477], [8.626, 3.933, 10.437], [10.583, 0.188, 9.285], [8.746, 6.575, 5.667], [4.516, 5.917, 8.072], [0.507, 8.848, 5.705], [4.873, 4.018, 2.943], [8.739, 9.217, 6.375], [3.494, 8.124, 8.926], [7.514, 0.654, 10.243], [5.497, 5.736, 5.033], [4.241, 7.749, 6.313], [4.786, 3.025, 6.099], [5.612, 6.519, 2.589], [1.736, 8.813, 3.353], [2.281, 10.208, 8.093], [0.831, 2.862, 8.591], [7.354, 4.735, 3.399]], "Si": [[1.462, 5.59, 6.053], [9.137, 9.535, 3.003], [7.899, 5.133, 9.67], [3.509, 7.129, 7.658], [0.656, 8.024, 4.302], [7.773, 7.979, 0.397], [3.197, 2.911, 5.687], [9.846, 3.457, 0.645], [10.095, 10.004, 5.779], [8.592, 3.675, 3.406], [5.64, 7.119, 5.859], [7.9, 7.893, 6.067], [4.806, 4.964, 9.332], [6.984, 1.07, 3.862], [3.17, 9.685, 9.324], [6.256, 2.475, 6.522], [5.819, 5.166, 3.517]], "Ta": [[2.082, 3.106, 10.152], [4.047, 2.27, 2.469], [8.964, 4.853, 6.42], [1.198, 1.08, 7.983], [5.78, 1.154, 9.781], [9.365, 0.098, 10.647], [4.708, 7.211, 1.081], [2.819, 9.457, 1.933]]}}, "structure_relaxed_by_dft": {"cubic_cell_side_angstrom": 10.738, "positions_angstrom": {"Mg": [[6.386, 8.783, 3.064]], "O": [[2.401, 1.875, 6.646], [9.871, 10.15, 1.648], [7.361, 3.701, 6.519], [6.642, 8.082, 4.894], [10.591, 0.484, 6.701], [5.58, 1.218, 3.127], [7.998, 8.373, 1.994], [9.822, 10.498, 4.239], [3.658, 3.828, 9.26], [8.617, 9.014, 10.267], [8.633, 5.352, 8.267], [9.568, 3.979, 2.182], [4.613, 8.998, 2.307], [8.034, 2.184, 3.306], [6.372, 4.575, 9.344], [6.757, 7.301, 7.085], [6.062, 1.931, 8.042], [2.084, 6.559, 7.208], [6.083, 8.212, 0.271], [3.09, 0.509, 2.26], [7.907, 6.469, 10.625], [4.572, 5.73, 10.703], [1.124, 6.514, 4.725], [2.916, 7.453, 1.318], [3.115, 2.408, 4.126], [9.927, 8.124, 3.528], [9.39, 3.913, 4.81], [7.575, 10.313, 3.413], [0.543, 3.945, 0.211], [2.538, 9.647, 0.065], [2.367, 1.344, 9.765], [0.107, 4.981, 6.688], [4.682, 10.406, 9.431], [2.855, 3.032, 1.196], [9.707, 1.838, 0.599], [2.516, 4.408, 5.722], [5.165, 1.976, 0.488], [6.767, 1.32, 5.479], [8.612, 3.968, 10.478], [10.594, 0.205, 9.333], [8.753, 6.575, 5.681], [4.529, 5.922, 8.032], [0.5, 8.847, 5.699], [4.92, 3.962, 2.967], [8.726, 9.233, 6.317], [3.505, 8.12, 8.907], [7.514, 0.632, 10.219], [5.499, 5.71, 5.063], [4.24, 7.748, 6.292], [4.771, 3.017, 6.071], [5.587, 6.497, 2.635], [1.711, 8.786, 3.344], [2.303, 10.227, 8.107], [0.83, 2.835, 8.598], [7.378, 4.764, 3.438]], "Si": [[1.465, 5.593, 6.044], [9.163, 9.533, 2.985], [7.88, 5.143, 9.682], [3.515, 7.132, 7.638], [0.632, 8.015, 4.305], [7.727, 8.01, 0.4], [3.182, 2.911, 5.672], [9.821, 3.443, 0.677], [10.108, 10.02, 5.752], [8.604, 3.688, 3.427], [5.646, 7.1, 5.87], [7.893, 7.905, 6.052], [4.81, 4.962, 9.299], [7.005, 1.083, 3.865], [3.2, 9.683, 9.321], [6.253, 2.506, 6.51], [5.825, 5.137, 3.548]], "Ta": [[2.099, 3.104, 10.148], [4.035, 2.24, 2.47], [8.98, 4.862, 6.438], [1.199, 1.089, 7.977], [5.8, 1.138, 9.756], [9.355, 0.081, 10.657], [4.7, 7.172, 1.111], [2.817, 9.434, 1.948]]}}, "run_times": ["a learned potential's quench at 7 K/ps in LAMMPS, 4 melts to a run, 4 runs (398 to 403 atoms): 3,294 to 3,853 s each on 4 vCPUs (AMD EPYC).", "a learned potential's quench of 6 small cells in LAMMPS (79 atoms): 287 s on 4 vCPUs (AMD EPYC).", "r²SCAN relaxation, 6 runs (77 to 81 atoms): 44 to 101 s each on 16 vCPUs (Intel Xeon).", "r²SCAN single point, 6 runs (77 to 81 atoms): 9 to 16 s each on 16 vCPUs (Intel Xeon).", "HSE06 single point, 6 runs (77 to 81 atoms): 20 to 63 s each on 16 vCPUs (AMD EPYC, Intel Xeon)."]}